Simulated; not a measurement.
{"series": "Pairs of C on a site of Al with a defect on a site of Al in α-Al2O3, at the charge +1", "what_changes": "the partner", "about": "These values are gathered from the members' own records, and the series may have further members that aren't given here. A pair of members is compared in the methods that have both. The methods disagree on it if two put it in opposite orders, each by more than any stated margin, and it's otherwise too close to tell if one is within that margin. Signs are counted likewise. A percentage is null where the mean size is within the margin. Agreement between methods doesn't show that they're right.", "quantities": [{"quantity": "the relaxation volume with the Fermi level tied to the conduction band's edge, in Å³", "methods_and_checks": ["Plane-wave PAW DFT, from supercells' stresses, with each method on its own lattice. Against measurements, and as a share of their mean size, HSE06 missed the volumes of 12 dopants in Si, Ge, GaAs and diamond by 20% on average, the pressure shifts of 16 levels in Si, Ge, GaAs and InP by 19%, and the traceless dipoles of 6 defects in Si and diamond by 26%, with every clear sign right. Most of those levels' shifts are largely the band's own. No other host was checked, and so no oxide or nitride."], "members": [{"member": "Ga on a site of Al", "HSE06": 13.3, "DD-r²SCAN": 12.6, "r²SCAN": 13.0}, {"member": "Ge on a site of Al", "HSE06": 8.6, "DD-r²SCAN": 8.0, "r²SCAN": 8.4}, {"member": "La on a site of Al", "HSE06": 28.2, "DD-r²SCAN": 27.7, "r²SCAN": 28.2}, {"member": "Mg on a site of Al", "HSE06": 15.1, "DD-r²SCAN": 14.4, "r²SCAN": 14.6}, {"member": "Si on a site of Al", "HSE06": 4.1, "DD-r²SCAN": 3.7, "r²SCAN": 3.9}, {"member": "Y on a site of Al", "HSE06": 23.7, "DD-r²SCAN": 23.0, "r²SCAN": 23.4}, {"member": "Zn on a site of Al", "HSE06": 15.8, "DD-r²SCAN": 15.2, "r²SCAN": 14.3}], "agreement": {"margin": 0.7, "all methods": {"on_each_member's_sign": {"agree": 7, "disagree": 0}, "on_each_pair's_order": {"agree": 20, "disagree": 0, "too_close_to_tell": 1}}, "DD-r²SCAN against HSE06": {"on_each_member's_sign": {"agree": 7, "disagree": 0}, "on_each_pair's_order": {"agree": 20, "disagree": 0, "too_close_to_tell": 1}, "mean_difference": -0.6, "mean_absolute_difference_as_percent_of_the_mean_size": 3.9, "mean_absolute_difference_in_changes_between_members_as_percent_of_their_mean_size": 1.3}, "r²SCAN against HSE06": {"on_each_member's_sign": {"agree": 7, "disagree": 0}, "on_each_pair's_order": {"agree": 20, "disagree": 0, "too_close_to_tell": 1}, "mean_difference": -0.429, "mean_absolute_difference_as_percent_of_the_mean_size": 2.8, "mean_absolute_difference_in_changes_between_members_as_percent_of_their_mean_size": 5.0}}}]}